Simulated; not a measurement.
{"formula": "Sc2NTe", "space_group": "R-3m", "property": "plasma frequency and Fermi velocity", "method": {"name": "r²SCAN", "program": "The DFT code and BoltzTraP2 26.3.1", "known_error": "In our tests on 28 metals, its plasma frequencies missed the measured ones by 13% in the median and were mostly too high, most of all in the magnets Fe and FeSn, at 1.7 and 2.6 times the measured."}, "notes": ["BoltzTraP2 interpolated the bands from 319 irreducible k-points. The sums over the Fermi surface are at 300 K, without spin–orbit coupling. The plasma frequency is Drude's, unscreened. All electrons are taken to have one mean free path λ, which isn't calculated. Correlations that make electrons heavier are left out."], "values": {"plasma_frequency_eV": 3.41, "rms_fermi_velocity_1e5_m_per_s": 3.4, "resistivity_times_mean_free_path_1e-16_ohm_m2": 15.8, "lowest_plasma_frequency_eV": 1.16, "highest_plasma_frequency_eV": 4.09, "resistivity_times_mean_free_path_along_best_axis_1e-16_ohm_m2": 11.0, "resistivity_times_mean_free_path_along_worst_axis_1e-16_ohm_m2": 138}, "structure": {"cell": {"a": 3.518, "c": 19.409}, "sites": [["Sc", "6c", 0, 0, 0.275], ["N", "3a", 0, 0, 0], ["Te", "3b", 0, 0, 0.5]], "relaxed_in": "r²SCAN", "starting_structure": "a guess, made by putting other elements into a known structure and scaling its cell"}, "ground_state": {"method": "r²SCAN", "program": "dft", "energy_above_hull_meV_per_atom": 268, "magnetic_order": "none"}, "notes_on_the_results": {"notes": ["The plasma frequency is 4.09 eV in the ab plane and 1.16 along c, with a root mean square of 3.41. On their own k-mesh, these sums have 0.67 states per eV and atom at the Fermi level.", "The resistivity times λ is 11.0 × 10⁻¹⁶ Ω m² in the ab plane and 138 along c, with a harmonic mean of 15.8."]}, "run_times": {"this_property": ["r²SCAN single point with band energies, 3 runs (4 atoms, 722 k-points): from 6 s (bands at 132 k-points) to 9 s (bands at 319 k-points) on 4 vCPUs (AMD EPYC), summing to 22 s.", "BoltzTraP2, band interpolation and Boltzmann transport, 2 runs (4 atoms, 3 bands): 4 s (132 irreducible k-points) and 4 s (319 irreducible k-points) on 4 vCPUs (Intel Xeon).", "Together these used 2.0 vCPU-minutes."]}}